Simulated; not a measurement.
{"series": "Reactions of Hf(N(CH3)2)3Cp, by its Hf–N(CH3)2, at models of a dielectric's sites", "what_changes": "the site", "about": "These values are gathered from the members' own records, and the series may have further members that aren't given here. A pair of members is compared in the methods that have both. The methods disagree on it if two put it in opposite orders, each by more than any stated margin, and it's otherwise too close to tell if one is within that margin. Signs are counted likewise. A percentage is null where the mean size is within the margin. Agreement between methods doesn't show that they're right.", "quantities": [{"quantity": "the reaction's enthalpy at 298 K, in kJ/mol", "methods_and_checks": ["Single points in def2-TZVPD in PySCF, on ωB97X-D3(BJ) structures (or in a few cases ωB97X-V's) that the learned potential OrbMol-v2 proposed, with harmonic thermal terms. Each is one reaction of free molecules in the gas, which was listed by rule, and the pair may react faster in another way. Against measurements on small molecules, ωB97M-V missed three of our five marks. Its reaction enthalpies are off by 7 kJ/mol on average (8%) in 27 cases with no transition metal, which passed, and by 20 (24%) in 14 with one, which missed. Its 16 rates of abstraction are off threefold on average, which passed. Its 12 other rates are off twentyfold, and their changes between like cases by 106%, which missed. The worst are its only two of transition metals: Ti(NMe2)4 with NH3 is ten million times too slow, for no known reason, and Fe(CO)4 with H2, which changes spin, 20,000 times too fast. Its 20 activation energies are off by 7 kJ/mol (42%), which missed. In that order CCSD(T), which lacks that Ti case, is off by 6%, 16%, elevenfold, eightfold and 21%. Four more cases have no calculated rate. Nearly all the rates are of silanes and germanes, and none is of Mo, W, Ru, Rh or Ir, nor of an exchange between centres, a silylation, an addition to an oxo or a transfer of O. The second reactant is a small molecule that stands for one site of a surface, and its other groups only cap the bonds that would go on into the solid. It's free in the gas, so it lacks the solid's stiffness, crowding and neighbouring sites, and a cap that bends round and binds can set a value or a trend. Each molecule is taken as a monomer, though some dimerise, as many of Al's do. No site's model was checked against a measurement on a surface. So a small difference between two sites may be chance."], "members": [{"member": "a carbosilane ring of two Si (a low-k SiOCH, as cyclo[CH2SiH2CH2SiH2]), at its Si–C: Hf(N(CH3)2)3Cp + cyclo[CH2SiH2CH2SiH2] → Hf(CH2SiH2CH2SiH2N(CH3)2)(N(CH3)2)2Cp (Cp is cyclopentadienyl, C5H5)", "ωB97M-V": -73.3, "PW6B95-D3(BJ)": -66.2, "PBE0-D3(BJ)": -69.5, "r²SCAN-D4": -63.1}, {"member": "a hydride on nitride (silicon nitride, as SiH(NH2)3), at its Si–H: Hf(N(CH3)2)3Cp + SiH(NH2)3 → HfH(N(CH3)2)2Cp + Si(NH2)3(N(CH3)2) (Cp is cyclopentadienyl, C5H5)", "ωB97M-V": 13.0, "PW6B95-D3(BJ)": 18.2, "PBE0-D3(BJ)": 16.3, "r²SCAN-D4": 18.5}, {"member": "a lone silanol, in its smallest model (silica, as SiH3OH), at its H–OSiH3: Hf(N(CH3)2)3Cp + SiH3OH → Hf(N(CH3)2)2(OSiH3)Cp + HN(CH3)2 (Cp is cyclopentadienyl, C5H5)", "note": "Its own record has doubts.", "ωB97M-V": -95.1, "PW6B95-D3(BJ)": -95.9, "PBE0-D3(BJ)": -93.1, "r²SCAN-D4": -96.0}, {"member": "a pair of neighbouring silanols (silica, as HOSiH2OSiH2OH), at its H–OSiH2OSiH2OH: Hf(N(CH3)2)3Cp + HOSiH2OSiH2OH → Hf(OSiH2OSiH2OH)(N(CH3)2)2Cp + HN(CH3)2 (Cp is cyclopentadienyl, C5H5)", "note": "Its own record has doubts.", "ωB97M-V": -126.8, "PW6B95-D3(BJ)": -125.9, "PBE0-D3(BJ)": -126.5, "r²SCAN-D4": -129.1}, {"member": "a phenolic hydroxyl (an oxidised carbon mask, or a resist, as C6H5OH), at its H–OC6H5: Hf(N(CH3)2)3Cp + C6H5OH → Hf(OC6H5)(N(CH3)2)2Cp + HN(CH3)2 (Cp is cyclopentadienyl, C5H5)", "ωB97M-V": -84.1, "PW6B95-D3(BJ)": -83.5, "PBE0-D3(BJ)": -82.2, "r²SCAN-D4": -84.4}, {"member": "a silanol on nitride (silicon nitride, as Si(OH)(NH2)3), at its H–OSi(NH2)3: Hf(N(CH3)2)3Cp + Si(OH)(NH2)3 → Hf(OSi(NH2)3)(N(CH3)2)2Cp + HN(CH3)2 (Cp is cyclopentadienyl, C5H5)", "ωB97M-V": -94.0, "PW6B95-D3(BJ)": -93.9, "PBE0-D3(BJ)": -91.1, "r²SCAN-D4": -92.6}, {"member": "a silazane ring of two Si (silicon nitride, as cyclo[NHSiH2NHSiH2]), at its H–cyclo[NSiH2NHSiH2]: Hf(N(CH3)2)3Cp + cyclo[NHSiH2NHSiH2] → Hf(cyclo[NSiH2NHSiH2])(N(CH3)2)2Cp + HN(CH3)2 (Cp is cyclopentadienyl, C5H5)", "note": "Its own record has doubts.", "ωB97M-V": -40.4, "PW6B95-D3(BJ)": -43.3, "PBE0-D3(BJ)": -41.4, "r²SCAN-D4": -38.5}, {"member": "a silazane ring of two Si (silicon nitride, as cyclo[NHSiH2NHSiH2]), at its Si–N: Hf(N(CH3)2)3Cp + cyclo[NHSiH2NHSiH2] → Hf(NHSiH2NHSiH2N(CH3)2)(N(CH3)2)2Cp (Cp is cyclopentadienyl, C5H5)", "note": "Its own record has doubts.", "ωB97M-V": -128.9, "PW6B95-D3(BJ)": -123.2, "PBE0-D3(BJ)": -124.7, "r²SCAN-D4": -123.3}, {"member": "a siloxane ring of two Si (silica, as cyclo[OSiH2OSiH2]), at its Si–O: Hf(N(CH3)2)3Cp + cyclo[OSiH2OSiH2] → Hf(OSiH2OSiH2N(CH3)2)(N(CH3)2)2Cp (Cp is cyclopentadienyl, C5H5)", "note": "Its own record has doubts.", "ωB97M-V": -198.5, "PW6B95-D3(BJ)": -193.3, "PBE0-D3(BJ)": -198.0, "r²SCAN-D4": -196.4}, {"member": "an amino group (silicon nitride, as Si(NH2)4), at its H–NHSi(NH2)3: Hf(N(CH3)2)3Cp + Si(NH2)4 → Hf(NHSi(NH2)3)(N(CH3)2)2Cp + HN(CH3)2 (Cp is cyclopentadienyl, C5H5)", "note": "In the product the new group has bent back and binds the metal again (Hf–N 2.48 Å, order 0.33), which lowers its enthalpy and entropy. A surface may not allow that, unless it's by a neighbouring group of the site itself. Its own record has other doubts.", "ωB97M-V": -24.4, "PW6B95-D3(BJ)": -26.7, "PBE0-D3(BJ)": -19.9, "r²SCAN-D4": -17.8}, {"member": "an amino group (silicon nitride, as Si(NH2)4), at its Si–NH2: Hf(N(CH3)2)3Cp + Si(NH2)4 → Hf(N(CH3)2)2(NH2)Cp + Si(NH2)3(N(CH3)2) (Cp is cyclopentadienyl, C5H5)", "ωB97M-V": 0.8, "PW6B95-D3(BJ)": 3.8, "PBE0-D3(BJ)": 2.6, "r²SCAN-D4": 3.0}, {"member": "an imide bridge (silicon nitride, as SiH3NHSiH3), at its H–N(SiH3)2: Hf(N(CH3)2)3Cp + SiH3NHSiH3 → Hf(N(SiH3)2)(N(CH3)2)2Cp + HN(CH3)2 (Cp is cyclopentadienyl, C5H5)", "ωB97M-V": -38.9, "PW6B95-D3(BJ)": -42.9, "PBE0-D3(BJ)": -38.9, "r²SCAN-D4": -35.7}], "agreement": {"margin": 4.0, "all methods": {"on_each_member's_sign": {"agree": 11, "disagree": 0, "too_close_to_tell": 1}, "on_each_pair's_order": {"agree": 63, "disagree": 0, "too_close_to_tell": 3}}, "PW6B95-D3(BJ) against ωB97M-V": {"on_each_member's_sign": {"agree": 11, "disagree": 0, "too_close_to_tell": 1}, "on_each_pair's_order": {"agree": 63, "disagree": 0, "too_close_to_tell": 3}, "mean_difference": 1.48, "mean_absolute_difference_as_percent_of_the_mean_size": 4.1, "mean_absolute_difference_in_changes_between_members_as_percent_of_their_mean_size": 6.2}, "PBE0-D3(BJ) against ωB97M-V": {"on_each_member's_sign": {"agree": 11, "disagree": 0, "too_close_to_tell": 1}, "on_each_pair's_order": {"agree": 63, "disagree": 0, "too_close_to_tell": 3}, "mean_difference": 2.02, "mean_absolute_difference_as_percent_of_the_mean_size": 2.9, "mean_absolute_difference_in_changes_between_members_as_percent_of_their_mean_size": 3.0}, "r²SCAN-D4 against ωB97M-V": {"on_each_member's_sign": {"agree": 11, "disagree": 0, "too_close_to_tell": 1}, "on_each_pair's_order": {"agree": 63, "disagree": 0, "too_close_to_tell": 3}, "mean_difference": 2.93, "mean_absolute_difference_as_percent_of_the_mean_size": 4.6, "mean_absolute_difference_in_changes_between_members_as_percent_of_their_mean_size": 5.8}}}, {"quantity": "the enthalpy of the fastest path's highest saddle over the free reactants at 298 K, in kJ/mol", "methods_and_checks": ["Single points in def2-TZVPD in PySCF, on ωB97X-D3(BJ) structures (or in a few cases ωB97X-V's) that the learned potential OrbMol-v2 proposed, with harmonic thermal terms. Each is one reaction of free molecules in the gas, which was listed by rule, and the pair may react faster in another way. Against measurements on small molecules, ωB97M-V missed three of our five marks. Its reaction enthalpies are off by 7 kJ/mol on average (8%) in 27 cases with no transition metal, which passed, and by 20 (24%) in 14 with one, which missed. Its 16 rates of abstraction are off threefold on average, which passed. Its 12 other rates are off twentyfold, and their changes between like cases by 106%, which missed. The worst are its only two of transition metals: Ti(NMe2)4 with NH3 is ten million times too slow, for no known reason, and Fe(CO)4 with H2, which changes spin, 20,000 times too fast. Its 20 activation energies are off by 7 kJ/mol (42%), which missed. In that order CCSD(T), which lacks that Ti case, is off by 6%, 16%, elevenfold, eightfold and 21%. Four more cases have no calculated rate. Nearly all the rates are of silanes and germanes, and none is of Mo, W, Ru, Rh or Ir, nor of an exchange between centres, a silylation, an addition to an oxo or a transfer of O. The second reactant is a small molecule that stands for one site of a surface, and its other groups only cap the bonds that would go on into the solid. It's free in the gas, so it lacks the solid's stiffness, crowding and neighbouring sites, and a cap that bends round and binds can set a value or a trend. Each molecule is taken as a monomer, though some dimerise, as many of Al's do. No site's model was checked against a measurement on a surface. So a small difference between two sites may be chance."], "members": [{"member": "a carbosilane ring of two Si (a low-k SiOCH, as cyclo[CH2SiH2CH2SiH2]), at its Si–C: Hf(N(CH3)2)3Cp + cyclo[CH2SiH2CH2SiH2] → Hf(CH2SiH2CH2SiH2N(CH3)2)(N(CH3)2)2Cp (Cp is cyclopentadienyl, C5H5)", "note": "The highest saddle is also held by another of the model's groups (Hf–H 2.33 Å, order 0.21). Unless that is a neighbouring group of the site itself, a surface may not offer it, so the saddle may lie too low.", "ωB97M-V": 41.7, "PW6B95-D3(BJ)": 28.1, "PBE0-D3(BJ)": 46.3, "r²SCAN-D4": 53.4}, {"member": "a hydride on nitride (silicon nitride, as SiH(NH2)3), at its Si–H: Hf(N(CH3)2)3Cp + SiH(NH2)3 → HfH(N(CH3)2)2Cp + Si(NH2)3(N(CH3)2) (Cp is cyclopentadienyl, C5H5)", "ωB97M-V": 18.8, "PW6B95-D3(BJ)": 15.8, "PBE0-D3(BJ)": 24.5, "r²SCAN-D4": 29.0}, {"member": "a lone silanol, in its smallest model (silica, as SiH3OH), at its H–OSiH3: Hf(N(CH3)2)3Cp + SiH3OH → Hf(N(CH3)2)2(OSiH3)Cp + HN(CH3)2 (Cp is cyclopentadienyl, C5H5)", "note": "Its own record has doubts.", "ωB97M-V": -31.3, "PW6B95-D3(BJ)": -29.5, "PBE0-D3(BJ)": -28.5, "r²SCAN-D4": -29.9}, {"member": "a pair of neighbouring silanols (silica, as HOSiH2OSiH2OH), at its H–OSiH2OSiH2OH: Hf(N(CH3)2)3Cp + HOSiH2OSiH2OH → Hf(OSiH2OSiH2OH)(N(CH3)2)2Cp + HN(CH3)2 (Cp is cyclopentadienyl, C5H5)", "note": "The proton passes straight from the first OH. Its own record has other doubts.", "ωB97M-V": -54.6, "PW6B95-D3(BJ)": -52.1, "PBE0-D3(BJ)": -56.8, "r²SCAN-D4": -57.7}, {"member": "a phenolic hydroxyl (an oxidised carbon mask, or a resist, as C6H5OH), at its H–OC6H5: Hf(N(CH3)2)3Cp + C6H5OH → Hf(OC6H5)(N(CH3)2)2Cp + HN(CH3)2 (Cp is cyclopentadienyl, C5H5)", "note": "Its path has no saddle, so no barrier was found beyond the reaction's own enthalpy."}, {"member": "a silanol on nitride (silicon nitride, as Si(OH)(NH2)3), at its H–OSi(NH2)3: Hf(N(CH3)2)3Cp + Si(OH)(NH2)3 → Hf(OSi(NH2)3)(N(CH3)2)2Cp + HN(CH3)2 (Cp is cyclopentadienyl, C5H5)", "note": "Its path has no saddle, so no barrier was found beyond the reaction's own enthalpy."}, {"member": "a silazane ring of two Si (silicon nitride, as cyclo[NHSiH2NHSiH2]), at its H–cyclo[NSiH2NHSiH2]: Hf(N(CH3)2)3Cp + cyclo[NHSiH2NHSiH2] → Hf(cyclo[NSiH2NHSiH2])(N(CH3)2)2Cp + HN(CH3)2 (Cp is cyclopentadienyl, C5H5)", "note": "Its own record has doubts.", "ωB97M-V": 7.1, "PW6B95-D3(BJ)": 6.0, "PBE0-D3(BJ)": 2.1, "r²SCAN-D4": 4.0}, {"member": "a silazane ring of two Si (silicon nitride, as cyclo[NHSiH2NHSiH2]), at its Si–N: Hf(N(CH3)2)3Cp + cyclo[NHSiH2NHSiH2] → Hf(NHSiH2NHSiH2N(CH3)2)(N(CH3)2)2Cp (Cp is cyclopentadienyl, C5H5)", "note": "Its path has no saddle, so no barrier was found beyond the reaction's own enthalpy. Its own record has doubts."}, {"member": "a siloxane ring of two Si (silica, as cyclo[OSiH2OSiH2]), at its Si–O: Hf(N(CH3)2)3Cp + cyclo[OSiH2OSiH2] → Hf(OSiH2OSiH2N(CH3)2)(N(CH3)2)2Cp (Cp is cyclopentadienyl, C5H5)", "note": "Its own record has doubts.", "ωB97M-V": -119.5, "PW6B95-D3(BJ)": -119.1, "PBE0-D3(BJ)": -112.2, "r²SCAN-D4": -109.1}, {"member": "an amino group (silicon nitride, as Si(NH2)4), at its H–NHSi(NH2)3: Hf(N(CH3)2)3Cp + Si(NH2)4 → Hf(NHSi(NH2)3)(N(CH3)2)2Cp + HN(CH3)2 (Cp is cyclopentadienyl, C5H5)", "note": "The highest saddle is also held by another of the model's groups (Hf–N 2.42 Å, order 0.50). Unless that is a neighbouring group of the site itself, a surface may not offer it, so the saddle may lie too low. Its own record has other doubts.", "ωB97M-V": -4.2, "PW6B95-D3(BJ)": -7.9, "PBE0-D3(BJ)": -0.1, "r²SCAN-D4": 0.4}, {"member": "an imide bridge (silicon nitride, as SiH3NHSiH3), at its H–N(SiH3)2: Hf(N(CH3)2)3Cp + SiH3NHSiH3 → Hf(N(SiH3)2)(N(CH3)2)2Cp + HN(CH3)2 (Cp is cyclopentadienyl, C5H5)", "ωB97M-V": 8.4, "PW6B95-D3(BJ)": 6.4, "PBE0-D3(BJ)": 5.3, "r²SCAN-D4": 7.7}], "agreement": {"margin": 4.0, "all methods": {"on_each_member's_sign": {"agree": 6, "disagree": 0, "too_close_to_tell": 2}, "on_each_pair's_order": {"agree": 26, "disagree": 0, "too_close_to_tell": 2}}, "PW6B95-D3(BJ) against ωB97M-V": {"on_each_member's_sign": {"agree": 8, "disagree": 0}, "on_each_pair's_order": {"agree": 27, "disagree": 0, "too_close_to_tell": 1}, "mean_difference": -2.34, "mean_absolute_difference_as_percent_of_the_mean_size": 9.8, "mean_absolute_difference_in_changes_between_members_as_percent_of_their_mean_size": 9.3}, "PBE0-D3(BJ) against ωB97M-V": {"on_each_member's_sign": {"agree": 6, "disagree": 0, "too_close_to_tell": 2}, "on_each_pair's_order": {"agree": 26, "disagree": 0, "too_close_to_tell": 2}, "mean_difference": 1.77, "mean_absolute_difference_as_percent_of_the_mean_size": 12.2, "mean_absolute_difference_in_changes_between_members_as_percent_of_their_mean_size": 9.3}, "r²SCAN-D4 against ωB97M-V": {"on_each_member's_sign": {"agree": 6, "disagree": 0, "too_close_to_tell": 2}, "on_each_pair's_order": {"agree": 26, "disagree": 0, "too_close_to_tell": 2}, "mean_difference": 3.93, "mean_absolute_difference_as_percent_of_the_mean_size": 15.8, "mean_absolute_difference_in_changes_between_members_as_percent_of_their_mean_size": 12.7}}}]}